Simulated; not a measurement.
{"reaction": "Ti(N(CH3)2)2Cl2 + Al(CH3)3 → Ti(N(CH3)2)(CH3)Cl2 + Al(N(CH3)2)(CH3)2", "what": "Exchange of ligands in the gas: N(CH3)2 on Ti changes places with CH3 on the Al of Al(CH3)3.", "about": "One reaction of two uncharged molecules in the gas. The first is a precursor for atomic layer or chemical vapour deposition, a fragment of one or the product of its earlier exchanges, and the other a co-reactant, etchant, by-product or radical that it may meet. Such reactions run where doses overlap, and are only analogues of those on a surface. The reaction was listed by rule, so the same pair may react faster in another way, and its molecules may never have been made. Each is taken as a monomer, though some, such as BH3 and many of Al's, dimerise. Formulas show which atoms are joined, and no multiple bonds.", "method": {"program": "PySCF 2.15.1, in Gaussian basis sets with density fitting. Elements beyond Kr have scalar-relativistic core potentials, and lighter ones no relativity.", "search": "The learned potential OrbMol-v2 searched each molecule's shapes, conformers and spins. It sought the path from random guesses with the bonds half made, and by drawing the free molecules together, and followed each saddle down on both sides. Isomers of one complex are taken to interconvert freely.", "structures": "The lowest few forms of each molecule and the lowest path's saddles were relaxed in ωB97X-D3(BJ), in def2-TZVP with def2-SVP on C and H. So were that path's intermediates, and the reactants' complex and the deepest one where the potential binds them by over 34 kJ/mol, in one whole spin. That functional also gave the harmonic vibrations (by finite differences), the dipoles, the Mayer bond orders and the Hirshfeld charges, whose free atoms are spherical, spin-restricted Hartree–Fock ones.", "energies": "Single points on those structures in def2-TZVPD, with no counterpoise correction. ωB97M-V is the main method, and each molecule has the spin that is lowest in it. Open shells are unrestricted, and so is a singlet saddle, pair's complex or molecule with a partly filled d shell, where ωB97X-D3(BJ) finds that lower. Those states were tested for stability only in that functional, from which the others start. The d⁰ molecules of Cr, Ru and Os were tested too, unless a doubt says otherwise, but are taken as open shells only where all four functionals prefer that by 8 kJ/mol or more, since exact exchange favours it. Other singlet molecules are restricted and untested. r²SCAN has no exact exchange, and usually puts barriers too low. Spin–orbit coupling is left out, but for the levels of free O, OH and halogen atoms, which are from separate first-order PBE0 runs in our DFT code.", "CCSD(T)": "On restricted Hartree–Fock orbitals with a frozen core, in def2-TZVPP, plus MP2's change on going to def2-QZVPP. It isn't extrapolated to a complete basis. Transition metals' outer s and p shells, and the d shells of Ga to Br and In to I, are correlated in these valence bases with no counterpoise correction, which overbinds their saddles and complexes (by up to 26 kJ/mol, or 39%, in a few tests in MP2).", "thermal_terms": "Ideal gases at 1 bar, of rigid rotors with unscaled harmonic vibrations, each in one conformer. The entropy of modes under about 100 cm⁻¹ is damped by Grimme's formula. All the methods share these terms.", "rates": "Transition-state theory from the free reactants over each saddle, with Eckart's tunnelling. That is in series with their meeting, as hard spheres 5 Å across, and with the products' parting, by detailed balance with such a meeting (or for a single product, with its falling apart at kT/h). They're forward rates, in the limit of high pressure, with any complex in a steady state. An error of 10 kJ/mol changes one eightfold at 300 °C. The shared entropies' error can be tenfold too, and isn't in the spread."}, "known_errors": ["Against measurements on small molecules, ωB97M-V missed three of our five marks. Its reaction enthalpies are off by 7 kJ/mol on average (8%) in 27 cases with no transition metal, which passed, and by 20 (24%) in 14 with one, which missed. Its 16 rates of abstraction are off threefold on average, which passed. Its 12 other rates are off twentyfold, and their changes between like cases by 106%, which missed. The worst are its only two of transition metals: Ti(NMe2)4 with NH3 is ten million times too slow, for no known reason, and Fe(CO)4 with H2, which changes spin, 20,000 times too fast. Its 20 activation energies are off by 7 kJ/mol (42%), which missed. In that order CCSD(T), which lacks that Ti case, is off by 6%, 16%, elevenfold, eightfold and 21%. Four more cases have no calculated rate. Nearly all the rates are of silanes and germanes, and none is of Mo, W, Ru, Rh or Ir, nor of an exchange between centres, a silylation, an addition to an oxo or a transfer of O.", "In 47 random cases with a rate, most of them small, a separate search from other random starts gave one over ten times higher in 1 (2%), by 300,000 times, and over ten times lower in 2.", "DFT refines only the potential's lowest saddle for a stage, unless that fails. "], "molecules": {"Ti(N(CH3)2)2Cl2": {"spin": "singlet", "reacting_bonds": ["Ti–N 1.84 Å, order 1.15"], "dipole_D": 4.69, "symmetry_number": 1}, "Al(CH3)3": {"spin": "singlet", "reacting_bonds": ["Al–C 1.96 Å, order 1.05"], "dipole_D": 0.01, "symmetry_number": 6}, "Ti(N(CH3)2)(CH3)Cl2": {"spin": "singlet", "reacting_bonds": ["Ti–C 2.05 Å, order 1.16"], "dipole_D": 3.93, "symmetry_number": 1}, "Al(N(CH3)2)(CH3)2": {"spin": "singlet", "reacting_bonds": ["Al–N 1.78 Å, order 1.14"], "charges_e": ["Al +0.57"], "dipole_D": 0.17, "symmetry_number": 2}}, "reaction_enthalpy_at_298_K_kJ_mol": {"ωB97M-V": 22.6, "PW6B95-D3(BJ)": 27.5, "PBE0-D3(BJ)": 29.9, "r²SCAN-D4": 31.2, "CCSD(T)": 32.2, "range": "9.6 kJ/mol, 33% of their mean size", "signs": "agree"}, "of_which_zero_point_kJ_mol": 1.5, "reaction_entropy_at_298_K_J_mol_K": 0.7, "ωB97M-V_reaction_free_energy_at_1_bar_kJ_mol": {"100 °C": 21.8, "200 °C": 20.8, "300 °C": 19.7, "400 °C": 18.5}, "paths": [{"whole_spin": "singlet", "tries": 176, "path": "The lowest found. A lower one may exist.", "stages": [{"saddle_between": "the reactants' complex and the products' complex, by descents in DFT", "imaginary_mode_cm-1": "103i", "enthalpy_over_the_free_reactants_at_298_K_kJ_mol": {"ωB97M-V": -3.1, "PW6B95-D3(BJ)": -4.0, "PBE0-D3(BJ)": 3.9, "r²SCAN-D4": 7.9, "range": "11.9 kJ/mol, of values near zero", "signs": "differ"}, "of_which_zero_point_kJ_mol": 6.6, "entropy_at_298_K_J_mol_K": -204.1, "parting": ["Ti–N 1.86 Å, order 1.05", "Al–C 2.92 Å, order 0.10"], "forming": ["Ti–C 2.09 Å, order 1.09", "Al–N 3.03 Å, order 0.07"], "other_bonds_between_the_two": ["Cl–Al 2.14 Å, order 1.04"], "charge_on_the_first_reactants_atoms_e": -0.01, "structure_Å": "Ti 0.00 0.00 0.00; C 2.24 -0.76 -1.82; H 2.67 -1.73 -1.51; H 3.03 -0.19 -2.34; H 1.43 -0.94 -2.54; N 1.74 -0.03 -0.67; C 2.75 0.21 0.35; H 3.59 0.78 -0.06; H 2.32 0.79 1.19; H 3.13 -0.74 0.77; C -0.95 -2.27 -1.35; H -0.79 -2.48 -2.43; H -0.06 -2.61 -0.80; H -1.81 -2.87 -1.00; N -1.17 -0.85 -1.13; C -2.34 -0.30 -1.79; H -2.44 0.77 -1.57; H -3.26 -0.82 -1.46; H -2.25 -0.41 -2.89; Cl 0.14 1.51 -3.25; Cl 0.06 -1.14 1.94; Al 1.14 2.72 -1.80; C 0.22 4.40 -1.45; H 0.55 5.11 -2.22; H -0.88 4.34 -1.51; H 0.48 4.84 -0.47; C 3.08 2.79 -1.73; H 3.46 3.04 -0.73; H 3.37 3.63 -2.39; H 3.62 1.90 -2.09; C -0.51 1.96 0.49; H -1.22 2.46 -0.18; H -1.06 1.68 1.41; H 0.25 2.69 0.82"}], "lowest_complexes_found": [{"what": "the products' complex", "enthalpy_over_the_free_reactants_at_298_K_kJ_mol": {"ωB97M-V": -108.0, "PW6B95-D3(BJ)": -103.6, "PBE0-D3(BJ)": -98.5, "r²SCAN-D4": -91.3, "range": "16.7 kJ/mol, 17% of their mean size", "signs": "agree"}, "entropy_at_298_K_J_mol_K": -235.6, "parting": ["Ti–N 2.12 Å, order 0.61", "Al–C 3.83 Å, order 0.00"], "forming": ["Ti–C 2.02 Å, order 1.28", "Al–N 1.94 Å, order 0.56"], "other_bonds_between_the_two": ["N–Al 1.94 Å, order 0.56"], "charge_on_the_first_reactants_atoms_e": 0.03}, {"what": "the reactants' complex", "enthalpy_over_the_free_reactants_at_298_K_kJ_mol": {"ωB97M-V": -71.3, "PW6B95-D3(BJ)": -77.6, "PBE0-D3(BJ)": -72.6, "r²SCAN-D4": -70.3, "range": "7.3 kJ/mol, 10% of their mean size", "signs": "agree"}, "entropy_at_298_K_J_mol_K": -222.3, "parting": ["Ti–N 2.04 Å, order 0.69", "Al–C 2.06 Å, order 0.70"], "forming": ["Ti–C 2.46 Å, order 0.52", "Al–N 1.95 Å, order 0.52"], "other_bonds_between_the_two": ["Ti–Al 2.86 Å, order 0.14"], "charge_on_the_first_reactants_atoms_e": 0.11}]}], "rates": {"°C": [100, 200, 300, 400], "log10_rate_constant_cm3_per_molecule_and_s": {"ωB97M-V": [-16.6, -16.4, -16.2, -16.1], "PW6B95-D3(BJ)": [-16.5, -16.3, -16.2, -16.0], "PBE0-D3(BJ)": [-17.6, -17.2, -16.9, -16.6], "r²SCAN-D4": [-18.1, -17.6, -17.2, -16.9], "range": [1.6, 1.3, 1.0, 0.9]}, "ωB97M-V_log10_chance_per_collision": [-7.1, -6.9, -6.8, -6.7], "ωB97M-V_limited_at_300_°C_by": "a saddle", "ωB97M-V_tunnelling_factor_at_the_highest_saddle": [1.0, 1.0, 1.0, 1.0]}, "doubts": ["Some of these results are doubtful; see the notes after them."], "notes_on_the_results": {"doubts": ["Its highest saddle lies below the free reactants in electronic energy, where transition-state theory overstates the rate. No barrier was sought on the way into the complex before it."]}, "run_times": ["search over shapes, conformers and spins, with the learned potential OrbMol-v2, 4 runs (13 to 21 atoms): 26 to 84 s each on 4 vCPUs (AMD EPYC).", "ωB97X-D3(BJ) relaxations and vibrations, and single points in four functionals, in PySCF, 3 runs (16 to 21 atoms): 494 to 2,539 s each on 8 vCPUs (AMD EPYC, Intel Xeon).", "ωB97X-D3(BJ) relaxations and vibrations, and single points in four functionals, in PySCF (13 atoms): 320 s on 4 vCPUs (AMD EPYC).", "search for a reaction's path, with the learned potential OrbMol-v2, 2 runs (34 atoms): 1,679 to 1,845 s each on 16 vCPUs (AMD EPYC).", "ωB97X-D3(BJ) saddle search and vibrations, and single points in four functionals, in PySCF (34 atoms): 15,554 s on 16 vCPUs (AMD EPYC).", "ωB97X-D3(BJ) relaxation of a complex, its vibrations, and single points in four functionals, in PySCF, 2 runs (34 atoms): 6,814 to 7,721 s each on 16 vCPUs (Intel Xeon).", "CCSD(T) in a triple-zeta basis, and MP2 in that and a quadruple-zeta one, in PySCF, 2 runs (16 to 21 atoms): 3,311 to 10,412 s each on 32 vCPUs (AMD EPYC).", "CCSD(T) in a triple-zeta basis, and MP2 in that and a quadruple-zeta one, in PySCF (13 atoms): 398 s on 8 vCPUs (AMD EPYC).", "CCSD(T) in a triple-zeta basis, and MP2 in that and a quadruple-zeta one, in PySCF (18 atoms): 1,502 s on 16 vCPUs (AMD EPYC)."]}